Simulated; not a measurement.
{"formula": "Y6MoSb2", "space_group": "P-62m", "property": "magnetic ordering temperature, exchange couplings and magnons", "method": {"name": "r²SCAN linear response, with a classical Monte Carlo", "program": "The DFT code and UppASD 6.0.2"}, "notes": ["The spins are turned slightly, with all the electrons free to relax, and the energy is mapped on E = −Σ J e·e over pairs of unit vectors, so a positive J favours parallel spins.", "The Curie–Weiss temperature is much rougher than an ordering temperature, and can have the wrong sign where couplings compete.", "A coupling's neighbours are the number of such pairs that an atom of its first site has, on average.", "An element's sites are numbered as they come in the structure.", "The values leave out spin–orbit coupling."], "caution": "Some of these results are doubtful; see the notes after them.", "values": {"curie_temperature_K": 76, "mean_field_temperature_K": 101, "curie_weiss_temperature_K": 101, "model_keeps_the_order": true, "magnon_bandwidth_meV": 120, "mean_spins_by_hirshfeld_partitioning_μB": {"Mo": 0.64}, "chief_couplings": [{"pair": "Mo–Mo", "distance_Å": 4.35, "neighbours": 2, "J_meV": 6.56}, {"pair": "Mo–Mo", "distance_Å": 8.15, "neighbours": 6, "J_meV": 0.97}, {"pair": "Mo–Mo", "distance_Å": 8.69, "neighbours": 2, "J_meV": 1.81}, {"pair": "Mo–Mo", "distance_Å": 14.11, "neighbours": 6, "J_meV": 0.27}]}, "structure": {"cell": {"a": 8.149, "c": 4.346}, "sites": [["Y", "3f", 0.4019, 0, 0], ["Y", "3g", 0.7609, 0, 0.5], ["Mo", "1a", 0, 0, 0], ["Sb", "2d", "1/3", "2/3", 0.5]], "relaxed_in": "r²SCAN+rVV10", "starting_structure": "a guess, made by putting other elements into another crystal's structure, and relaxing or resizing it with learned potentials"}, "ground_state": {"method": "r²SCAN+rVV10", "program": "dft", "energy_above_hull_meV_per_atom": 41, "magnetic_order": "ferrimagnetic"}, "notes_on_the_results": {"notes": ["In this calculation it is a metal. The moments on Y1 (0.22 μB) and Y2 (0.21 μB) count as induced, and not as spins. Induced moments are by Hirshfeld's partitioning. The spins of Mo are given the atoms' own moments, by Hirshfeld's partitioning, since the DFT code's figure for the moment that turns with each is much smaller, or of the other sign. The magnons depend on that choice, and are rough.", "All of one atom's couplings add up to: Mo +26.0 meV. The model fades them out between 12 and 24 Å, and each sum is of the faded ones, though the chief couplings are given whole.", "In the model this order is stable against every small turn, so no spiral, canting or other order lies lower.", "Moments this small change their size as they turn, which the model leaves out, so the temperatures may be wrong by a factor of two or more.", "The magnons are from linear spin-wave theory without anisotropy, and the stiffness D of ħω = Dq² is 667 meV Å², the geometric mean of three principal values that run from 540 to 1000. That is an exchange stiffness A of 0.81 pJ/m. The stiffness is for the crystal's own net moment, which is 1.19 times the sum of the model's spins. But the long waves depend too much on distant couplings for that to be given as a value. The higher magnons would be broadened by the electrons' spin flips. The model holds these small moments at a fixed size, so its magnons may be far off.", "The response is on a k-mesh of 432 points, with a smearing of 0.1 eV.", "A metal's distant couplings converge slowly. In our test on 142 metals of up to 16 atoms, by the force theorem, a k-mesh 1.5 times as fine, with the couplings faded out by 36 Å, changed the mean-field temperature by a median 1%. It changed those stiffnesses and magnon speeds that we would give as values by a median 3%, and one in ten by over 14%, and it reversed the order's stability against small turns in 9 of the metals.", "The remaining notes are on the crystal's structure and ground state.", "DFT often gives a metal weak moments that the real one lacks, so this one's may not be real."]}, "run_times": {"this_property": ["r²SCAN single point (9 atoms, 96 k-points, spin-polarised, light settings): 21 s on 4 vCPUs (AMD EPYC).", "r²SCAN single point with exchange couplings (9 atoms, 432 k-points, spin-polarised): 11 min on 16 vCPUs (Intel Xeon).", "UppASD, classical Heisenberg Monte Carlo temperature scan with the model's ground state and spin waves (1 spin and 122 couplings per cell, supercells of some thousands of spins): 2.4 min on 2 vCPUs (AMD EPYC).", "Together these used 3.0 vCPU-hours."]}}